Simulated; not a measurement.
{"material": "P4/mbm RbAlF₄(100) on Pc Ag₂ZnSiS₄(010)", "family": "junctions of semiconductors and insulators", "design": {"substrate": "Ag2ZnSiS4", "film": "RbAlF4", "fit": 1}, "method": "One abrupt interface between two stoichiometric slabs in vacuum, at 0 K, with the film strained to the substrate. Indices are on the axes of each space group's standard setting. Each crystal was relaxed beforehand in r²SCAN+rVV10 in VASP. The learned potential PET-MAD ranked its faces and endings, and with D3 chose the arrangement, and but for magnetic metals and some other magnets set the film's thinning and inner displacements and each slab's far face, which DFT holds as they are. r²SCAN+rVV10 in our DFT code (PAW, 480 eV, dipole correction) relaxed up to 6 Å on each side of the interface, and the same atoms of each slab alone, for up to three pairs of endings. The values are those of the pair with the highest work of separation less the cost of its two cuts, which is the potential's less what the bare slabs gain in DFT. Band edges are those of the unstrained bulk crystals in HSE06, plus any spin–orbit shift from r²SCAN in VASP, lined up by the atoms' potentials in each slab's middle, and followed to the interface along any field there.", "check_against_measurements": {"summary": "The valence offsets were compared with published measurements on 103 pairs, whatever face was measured, and the conduction offsets on 40, many of them derived from measured gaps. They were 0.91 and 0.93 eV off (root mean square). Half of the valence offsets were within 0.38 eV, but 19 missed by over 1 eV, and the worst by 3.9 eV. Sorted afterwards, those with a face that is said to be made neutral by a partly filled plane, or with a warning of a field, did no better than predicting no change, and those with a gap of over 6 eV were about 1.2 eV off. The work and the dipole are unchecked. About a fifth of the library was added after this comparison: most of its magnets, ordered alloys and semimetals, every crystal of over 24 atoms, and those with Pr, Nd or a noble gas.", "properties": {"valence offset": {"bar": "missed, with a mean error in a change of 0.92 eV, against a bar of 0.35 and 1.76 for predicting no change", "least_change_taken_as_resolved": "0.95 eV"}, "conduction offset": {"bar": "missed, with a mean error in a change of 0.70 eV, against a bar of 0.35 and 1.42 for predicting no change", "least_change_taken_as_resolved": "0.95 eV"}}}, "warnings": ["Nothing tests how far the two crystals would react in time, or whether this interface could be grown. Other faces, endings or oxygen contents can give very different values."], "caution": "Some of these results are doubtful; see the notes after them.", "substrate": {"formula": "Ag2ZnSiS4", "space_group": "Pc", "lattice_lengths_A": [6.402, 6.529, 10.095], "face": "(010)", "cells_in_the_ending": 1, "outer_planes_before_relaxing": "AgZnS₂, SiS at 1.0 Å, AgS at 1.3 Å", "on_the_relaxed_bare_face": "each element's outermost atom lies at a depth of 0.0 Å for S, 0.9 Å for Ag, 1.1 Å for Zn and 1.1 Å for Si", "hse06_gap_eV": 2.98, "r2scan_rvv10_gap_without_spin_orbit_coupling_eV": 2.24, "spin_orbit_coupling_included": true, "bare_ionisation_energy_eV": 6.69, "bare_electron_affinity_eV": 3.71}, "film": {"formula": "RbAlF4", "space_group": "P4/mbm", "lattice_lengths_A": [5.074, 5.074, 6.233], "face": "(100)", "cells_in_the_ending": 1, "outer_planes_before_relaxing": "F, RbAlF₂ at 1.0 Å, F at 2.0 Å, F at 2.5 Å", "on_the_relaxed_bare_face": "each element's outermost atom lies at a depth of 0.0 Å for F, 0.7 Å for Rb and 1.2 Å for Al", "note": "The lattice lengths are the unstrained crystal's, and the bare levels the strained film's.", "hse06_gap_eV": 9.66, "r2scan_rvv10_gap_without_spin_orbit_coupling_eV": 8.23, "spin_orbit_coupling_included": true, "bare_ionisation_energy_eV": 9.81, "bare_electron_affinity_eV": 0.15}, "fit": "3 cells of RbAlF₄(100) on 2 of Ag₂ZnSiS₄(010), with [001] along [100], in 100.6 Å² and 240 atoms; the film is strained by +3.5% and +2.5% in the plane and −1.8% along its normal", "values": {"valence_offset_eV": -4.77, "conduction_offset_eV": 1.91, "work_of_separation_J_per_m2": 0.37, "shortest_distance_across_A": 2.06, "interface_dipole_eV": -1.65, "alignment": "straddling (type I), with the lower conduction edge in Ag₂ZnSiS₄ and the higher valence edge in Ag₂ZnSiS₄"}, "standard_errors": {}, "definitions": {"valence_offset_eV": "The film's valence edge less the substrate's.", "conduction_offset_eV": "The film's conduction edge less the substrate's.", "work_of_separation_J_per_m2": "The energy to part the interface into two relaxed slabs, with the film still strained.", "shortest_distance_across_A": "The shortest distance between an atom of the substrate and one of the film.", "interface_dipole_eV": "How far joining raises the film's levels against the substrate's, from where a common vacuum level puts them."}, "search": ["the learned potential PET-MAD, with D3's dispersion, relaxed 32 placings of 2 pairs of endings, and has a work of separation of 0.38 J/m² for this one", "Ag₂ZnSiS₄ ends, before relaxing and in one cell of its face, in AgZnS₂, SiS at 1.0 Å, AgS at 1.3 Å", "RbAlF₄ ends, before relaxing and in one cell of its face, in F, RbAlF₂ at 1.0 Å, F at 2.0 Å, F at 2.5 Å"], "other_endings": ["in the same DFT with RbAlF₄ ending in F, RbAlF₂ at 1.5 Å, F at 2.5 Å, which ranks 0.07 J/m² behind: valence offset −4.66 eV, conduction offset +2.01 eV, dipole −1.46 eV and work of separation 0.35 J/m², with a bare ionisation energy of 9.89 eV for RbAlF₄ and F–Zn nearest across (its joined cell's furthest atom, of F, moved 1.54 Å; less sure, for a rearranged joined cell and a rearranged bare slab)"], "bonding": "shortest distance across 2.06 Å (F–Zn, the film's atom first); contacts within 1.17 times their covalent radii and 0.7 Å of both atoms' shortest: F–Zn 1.0 per nm² at 2.06 Å, Rb–S 4.0 per nm² at 3.13–3.40 Å, Rb–Si 1.0 per nm² at 3.78 Å", "structure": {"cell_A": [[6.402, 0.0, 0.0], [-0.13, 15.715, 0.0], [0.0, 0.0, 53.76]], "symbols": "S Ag S Zn S Si Ag S S Ag Si S Zn S Ag S S Ag S Zn S Si Ag S S Ag Si S Zn S Ag S S Ag S Zn S Si Ag S S Ag Si S Zn S Ag S S Ag S Zn S Si Ag S S Ag Si S Zn S Ag S S Ag S Zn S Si Ag S S Ag Si S Zn S Ag S S Ag S Zn S Si Ag S S Ag Si S Zn S Ag S F Rb Al F F F F Rb Al F F F F Rb Al F F F F Rb Al F F F F Rb Al F F F F Rb Al F F F F Rb Al F F F F Rb Al F F F F Rb Al F F F F Rb Al F F F F Rb Al F F F F Rb Al F F F F Rb Al F F F F Rb Al F F F F Rb Al F F F F Rb Al F F F F Rb Al F F F F Rb Al F F F F Rb Al F F F F Rb Al F F F F Rb Al F F F F Rb Al F F F F Rb Al F F F F Rb Al F F F", "substrate_atoms": 96, "positions_from_the_learned_potential_A": [[3.69, 6.22, 7.19], [5.93, 5.83, 8.07], [4.04, 1.84, 7.51], [6.16, 1.88, 8.25], [1.08, 0.06, 8.12], [3.24, 0.03, 8.33], [3.35, 4.12, 8.54], [0.75, 3.83, 8.89], [3.79, 7.84, 10.42], [-0.06, 7.83, 10.47], [0.01, 3.99, 10.89], [4.28, 4.07, 10.96], [3.19, 5.99, 11.67], [0.85, 5.76, 11.72], [3.09, 1.98, 11.73], [0.6, 2.17, 11.86], [3.78, 6.13, 13.94], [6.26, 5.9, 14.07], [4.05, 1.79, 14.1], [6.38, 2.03, 14.11], [1.09, 0.14, 14.86], [3.22, 0.04, 14.96], [3.17, 3.93, 15.17], [0.65, 3.87, 15.34], [3.82, 7.8, 16.99], [-0.06, 7.86, 17.16], [-0.02, 3.97, 17.37], [4.26, 4.07, 17.46], [3.14, 5.96, 18.22], [0.82, 5.72, 18.23], [3.09, 1.98, 18.26], [0.61, 2.2, 18.39], [3.77, 6.09, 20.44], [6.25, 5.92, 20.61], [4.09, 1.73, 20.64], [0.01, 2.04, 20.66], [1.1, 0.15, 21.41], [3.22, 0.0, 21.54], [3.17, 3.84, 21.73], [0.65, 3.9, 21.85], [3.9, 7.77, 23.42], [0.06, 7.85, 23.63], [0.01, 3.95, 23.91], [4.27, 4.1, 24.0], [3.05, 5.95, 24.53], [0.8, 5.73, 24.82], [2.88, 2.04, 24.43], [0.5, 2.25, 25.03], [3.63, 14.08, 7.19], [5.87, 13.69, 8.07], [3.98, 9.7, 7.51], [6.09, 9.74, 8.25], [1.02, 7.92, 8.12], [3.17, 7.89, 8.33], [3.29, 11.98, 8.54], [0.68, 11.69, 8.89], [3.72, 15.7, 10.42], [-0.13, 15.69, 10.47], [-0.06, 11.84, 10.89], [4.21, 11.93, 10.96], [3.13, 13.85, 11.67], [0.79, 13.62, 11.72], [3.02, 9.84, 11.73], [0.53, 10.03, 11.86], [3.71, 13.99, 13.94], [6.2, 13.76, 14.07], [3.99, 9.65, 14.1], [6.31, 9.88, 14.11], [1.03, 8.0, 14.86], [3.15, 7.89, 14.96], [3.1, 11.79, 15.17], [0.58, 11.73, 15.34], [3.75, 15.66, 16.99], [-0.13, 15.72, 17.16], [-0.08, 11.82, 17.37], [4.19, 11.93, 17.46], [3.08, 13.81, 18.22], [0.76, 13.58, 18.23], [3.03, 9.83, 18.26], [0.54, 10.06, 18.39], [3.67, 13.94, 20.5], [6.15, 13.83, 20.58], [4.03, 9.67, 20.6], [-0.05, 9.93, 20.66], [1.06, 8.01, 21.29], [3.19, 7.89, 21.42], [3.06, 11.74, 21.79], [0.52, 11.81, 21.85], [3.75, 15.63, 23.59], [0.06, 0.12, 23.75], [-0.09, 11.82, 23.92], [4.17, 11.88, 24.11], [2.96, 13.72, 24.66], [0.68, 13.6, 24.79], [2.75, 9.81, 24.16], [0.46, 10.05, 24.89], [3.58, 0.54, 46.57], [0.24, 12.19, 45.76], [3.43, 15.03, 45.37], [5.15, 14.73, 45.52], [1.72, 14.73, 45.57], [3.42, 13.38, 44.49], [3.53, 0.31, 43.93], [0.25, 14.93, 43.03], [3.44, 12.37, 42.96], [1.67, 12.34, 42.99], [5.21, 12.36, 42.98], [3.42, 13.92, 41.96], [3.52, 0.82, 41.47], [0.24, 12.37, 40.46], [3.42, 14.99, 40.46], [5.2, 15.0, 40.48], [1.65, 14.97, 40.45], [3.45, 13.45, 39.45], [3.56, 0.35, 38.99], [0.22, 14.99, 37.97], [3.44, 12.37, 37.97], [1.67, 12.35, 37.98], [5.22, 12.39, 37.96], [3.42, 13.91, 36.96], [3.53, 0.81, 36.49], [0.24, 12.37, 35.48], [3.42, 14.99, 35.48], [5.2, 15.0, 35.49], [1.65, 14.97, 35.46], [3.45, 13.45, 34.46], [3.56, 0.35, 34.0], [0.22, 14.99, 32.99], [3.44, 12.37, 32.99], [1.67, 12.35, 33.0], [5.22, 12.39, 32.97], [3.42, 13.91, 31.96], [3.54, 0.83, 31.46], [0.27, 12.39, 30.41], [3.38, 14.98, 30.5], [5.14, 14.96, 30.42], [1.62, 14.97, 30.52], [3.33, 13.43, 29.47], [3.45, 0.18, 28.9], [0.12, 15.04, 27.69], [3.45, 12.46, 28.01], [1.79, 12.08, 27.79], [5.16, 12.35, 27.84], [3.38, 13.72, 26.73], [3.54, 5.78, 46.57], [0.33, 1.71, 45.76], [3.52, 4.55, 45.37], [5.24, 4.26, 45.52], [1.81, 4.25, 45.57], [3.51, 2.91, 44.49], [3.49, 5.55, 43.93], [0.33, 4.45, 43.03], [3.52, 1.9, 42.96], [1.75, 1.86, 42.99], [5.29, 1.88, 42.98], [3.51, 3.44, 41.96], [3.48, 6.06, 41.47], [0.33, 1.89, 40.46], [3.51, 4.51, 40.46], [5.28, 4.53, 40.48], [1.74, 4.49, 40.45], [3.53, 2.97, 39.45], [3.52, 5.59, 38.99], [0.31, 4.51, 37.97], [3.53, 1.89, 37.97], [1.76, 1.87, 37.98], [5.3, 1.91, 37.96], [3.5, 3.43, 36.96], [3.49, 6.05, 36.49], [0.33, 1.89, 35.48], [3.51, 4.51, 35.48], [5.28, 4.53, 35.49], [1.74, 4.49, 35.46], [3.53, 2.97, 34.46], [3.52, 5.59, 34.0], [0.31, 4.51, 32.99], [3.53, 1.89, 32.99], [1.76, 1.87, 33.0], [5.3, 1.91, 32.97], [3.5, 3.46, 32.01], [3.49, 6.08, 31.45], [0.39, 1.88, 30.51], [3.47, 4.5, 30.54], [5.24, 4.51, 30.47], [1.71, 4.52, 30.52], [3.44, 2.94, 29.58], [3.45, 5.42, 28.92], [6.29, 4.28, 27.68], [3.5, 1.86, 28.19], [1.76, 1.71, 28.08], [5.24, 1.66, 28.26], [3.63, 2.84, 26.81], [3.5, 11.02, 46.57], [0.28, 6.95, 45.76], [3.47, 9.79, 45.37], [5.19, 9.5, 45.52], [1.76, 9.49, 45.57], [3.46, 8.15, 44.49], [3.44, 10.79, 43.93], [0.29, 9.69, 43.03], [3.48, 7.14, 42.96], [1.71, 7.1, 42.99], [5.25, 7.12, 42.98], [3.47, 8.68, 41.96], [3.44, 11.3, 41.47], [0.29, 7.13, 40.46], [3.47, 9.75, 40.46], [5.24, 9.77, 40.48], [1.69, 9.73, 40.45], [3.49, 8.21, 39.45], [3.47, 10.83, 38.99], [0.27, 9.75, 37.97], [3.49, 7.13, 37.97], [1.71, 7.11, 37.98], [5.26, 7.15, 37.96], [3.46, 8.67, 36.96], [3.44, 11.29, 36.49], [0.29, 7.13, 35.48], [3.47, 9.75, 35.48], [5.24, 9.77, 35.49], [1.69, 9.73, 35.46], [3.49, 8.21, 34.46], [3.47, 10.83, 34.0], [0.27, 9.75, 32.99], [3.49, 7.13, 32.99], [1.71, 7.11, 33.0], [5.26, 7.15, 32.97], [3.44, 8.65, 31.9], [3.46, 11.31, 31.47], [0.35, 7.07, 30.48], [3.49, 9.78, 30.45], [5.25, 9.77, 30.51], [1.72, 9.8, 30.4], [3.51, 8.31, 29.33], [3.57, 10.83, 28.91], [0.2, 9.66, 27.99], [3.49, 6.98, 28.1], [1.77, 7.18, 28.06], [5.23, 7.08, 28.15], [3.56, 6.7, 26.37]], "relaxed_positions_A": [[3.69, 6.22, 7.19], [5.93, 5.83, 8.07], [4.04, 1.84, 7.51], [6.16, 1.88, 8.25], [1.08, 0.06, 8.12], [3.24, 0.03, 8.33], [3.35, 4.12, 8.54], [0.75, 3.83, 8.89], [3.79, 7.84, 10.42], [-0.06, 7.83, 10.47], [0.01, 3.99, 10.89], [4.28, 4.07, 10.96], [3.19, 5.99, 11.67], [0.85, 5.76, 11.72], [3.09, 1.98, 11.73], [0.6, 2.17, 11.86], [3.78, 6.13, 13.94], [6.26, 5.9, 14.07], [4.05, 1.79, 14.1], [6.38, 2.03, 14.11], [1.09, 0.14, 14.86], [3.22, 0.04, 14.96], [3.17, 3.93, 15.17], [0.65, 3.87, 15.34], [3.82, 7.8, 16.99], [-0.06, 7.86, 17.16], [-0.02, 3.97, 17.37], [4.26, 4.07, 17.46], [3.14, 5.96, 18.22], [0.82, 5.72, 18.23], [3.09, 1.98, 18.26], [0.61, 2.2, 18.39], [3.79, 6.11, 20.44], [6.26, 5.93, 20.61], [4.08, 1.74, 20.64], [0.0, 2.04, 20.65], [1.1, 0.15, 21.41], [3.22, 0.01, 21.54], [3.18, 3.89, 21.71], [0.66, 3.9, 21.84], [3.89, 7.77, 23.44], [0.03, 7.8, 23.65], [0.02, 3.93, 23.89], [4.28, 4.08, 23.99], [3.05, 5.92, 24.52], [0.8, 5.7, 24.82], [2.89, 2.06, 24.42], [0.51, 2.22, 25.01], [3.63, 14.08, 7.19], [5.87, 13.69, 8.07], [3.98, 9.7, 7.51], [6.09, 9.74, 8.25], [1.02, 7.92, 8.12], [3.17, 7.89, 8.33], [3.29, 11.98, 8.54], [0.68, 11.69, 8.89], [3.72, 15.7, 10.42], [-0.13, 15.69, 10.47], [-0.06, 11.84, 10.89], [4.21, 11.93, 10.96], [3.13, 13.85, 11.67], [0.79, 13.62, 11.72], [3.02, 9.84, 11.73], [0.53, 10.03, 11.86], [3.71, 13.99, 13.94], [6.2, 13.76, 14.07], [3.99, 9.65, 14.1], [6.31, 9.88, 14.11], [1.03, 8.0, 14.86], [3.15, 7.89, 14.96], [3.1, 11.79, 15.17], [0.58, 11.73, 15.34], [3.75, 15.66, 16.99], [-0.13, 15.72, 17.16], [-0.08, 11.82, 17.37], [4.19, 11.93, 17.46], [3.08, 13.81, 18.22], [0.76, 13.58, 18.23], [3.03, 9.83, 18.26], [0.54, 10.06, 18.39], [3.68, 13.95, 20.51], [6.16, 13.83, 20.58], [4.01, 9.68, 20.61], [-0.06, 9.93, 20.65], [1.06, 8.01, 21.33], [3.18, 7.9, 21.43], [3.08, 11.77, 21.79], [0.54, 11.8, 21.86], [3.75, 15.63, 23.59], [0.04, 0.07, 23.74], [-0.08, 11.8, 23.92], [4.18, 11.87, 24.13], [2.96, 13.71, 24.63], [0.69, 13.58, 24.81], [2.76, 9.83, 24.18], [0.46, 10.02, 24.89], [3.58, 0.55, 46.55], [0.23, 12.2, 45.73], [3.42, 15.03, 45.35], [5.14, 14.74, 45.5], [1.71, 14.74, 45.55], [3.41, 13.39, 44.46], [3.52, 0.32, 43.9], [0.24, 14.94, 43.01], [3.43, 12.38, 42.93], [1.66, 12.35, 42.97], [5.2, 12.37, 42.96], [3.41, 13.92, 41.94], [3.51, 0.83, 41.45], [0.24, 12.37, 40.44], [3.41, 14.99, 40.44], [5.19, 15.01, 40.45], [1.64, 14.98, 40.43], [3.44, 13.45, 39.43], [3.55, 0.36, 38.96], [0.22, 14.99, 37.95], [3.44, 12.37, 37.95], [1.66, 12.35, 37.96], [5.21, 12.39, 37.94], [3.41, 13.91, 36.93], [3.52, 0.82, 36.47], [0.24, 12.37, 35.45], [3.41, 14.99, 35.45], [5.19, 15.01, 35.47], [1.64, 14.98, 35.44], [3.44, 13.45, 34.44], [3.55, 0.36, 33.98], [0.22, 14.99, 32.96], [3.44, 12.37, 32.96], [1.66, 12.35, 32.97], [5.21, 12.39, 32.95], [3.41, 13.92, 31.96], [3.53, 0.84, 31.45], [0.27, 12.39, 30.39], [3.38, 14.99, 30.49], [5.15, 14.97, 30.44], [1.62, 14.98, 30.51], [3.34, 13.44, 29.48], [3.46, 0.19, 28.91], [0.09, 15.03, 27.7], [3.44, 12.47, 28.03], [1.76, 12.14, 27.86], [5.15, 12.35, 27.9], [3.39, 13.7, 26.74], [3.53, 5.79, 46.55], [0.32, 1.72, 45.73], [3.51, 4.56, 45.35], [5.23, 4.26, 45.5], [1.8, 4.26, 45.55], [3.5, 2.91, 44.46], [3.48, 5.56, 43.9], [0.33, 4.46, 43.01], [3.51, 1.9, 42.93], [1.74, 1.87, 42.97], [5.28, 1.89, 42.96], [3.5, 3.44, 41.94], [3.47, 6.07, 41.45], [0.32, 1.9, 40.44], [3.5, 4.52, 40.44], [5.28, 4.53, 40.45], [1.73, 4.5, 40.43], [3.52, 2.98, 39.43], [3.51, 5.59, 38.96], [0.3, 4.52, 37.95], [3.52, 1.9, 37.95], [1.75, 1.88, 37.96], [5.3, 1.92, 37.94], [3.49, 3.44, 36.93], [3.48, 6.06, 36.47], [0.32, 1.9, 35.45], [3.5, 4.52, 35.45], [5.28, 4.53, 35.47], [1.73, 4.5, 35.44], [3.52, 2.98, 34.44], [3.51, 5.59, 33.98], [0.3, 4.52, 32.96], [3.52, 1.9, 32.96], [1.75, 1.88, 32.97], [5.3, 1.92, 32.95], [3.49, 3.47, 32.01], [3.48, 6.09, 31.45], [0.36, 1.88, 30.48], [3.46, 4.51, 30.53], [5.23, 4.51, 30.46], [1.7, 4.52, 30.54], [3.43, 2.94, 29.59], [3.43, 5.43, 28.93], [6.3, 4.27, 27.66], [3.48, 1.87, 28.19], [1.75, 1.69, 28.09], [5.22, 1.68, 28.23], [3.58, 2.91, 26.85], [3.49, 11.03, 46.55], [0.27, 6.96, 45.73], [3.47, 9.79, 45.35], [5.19, 9.5, 45.5], [1.76, 9.5, 45.55], [3.46, 8.15, 44.46], [3.43, 10.8, 43.9], [0.28, 9.7, 43.01], [3.47, 7.14, 42.93], [1.7, 7.11, 42.97], [5.24, 7.13, 42.96], [3.46, 8.68, 41.94], [3.43, 11.31, 41.45], [0.28, 7.14, 40.44], [3.46, 9.75, 40.44], [5.23, 9.77, 40.45], [1.68, 9.74, 40.43], [3.48, 8.21, 39.43], [3.47, 10.83, 38.96], [0.26, 9.75, 37.95], [3.48, 7.14, 37.95], [1.71, 7.12, 37.96], [5.25, 7.15, 37.94], [3.45, 8.67, 36.93], [3.44, 11.29, 36.47], [0.28, 7.14, 35.45], [3.46, 9.75, 35.45], [5.23, 9.77, 35.47], [1.68, 9.74, 35.44], [3.48, 8.21, 34.44], [3.47, 10.83, 33.98], [0.26, 9.75, 32.96], [3.48, 7.14, 32.96], [1.71, 7.12, 32.97], [5.25, 7.15, 32.95], [3.44, 8.66, 31.9], [3.44, 11.32, 31.45], [0.33, 7.07, 30.45], [3.48, 9.78, 30.44], [5.24, 9.79, 30.5], [1.71, 9.78, 30.41], [3.52, 8.3, 29.34], [3.54, 10.82, 28.9], [0.19, 9.68, 27.99], [3.49, 6.98, 28.09], [1.78, 7.22, 28.05], [5.22, 7.09, 28.14], [3.56, 6.64, 26.38]], "largest_force_eV_per_A": 0.077}, "notes_on_the_results": {"warnings": ["The joined cell has rearranged, moving an atom of F in RbAlF₄ by 2.1 Å, and another search could end elsewhere."]}, "run_times": ["structure search with the learned potential PET-MAD and D3 (240 atoms): 1,063 s on 16 vCPUs (AMD EPYC).", "r²SCAN+rVV10 potentials and edges of a bulk crystal in our DFT code, 2 runs (12 to 16 atoms): 7 to 14 s each on 16 vCPUs (AMD EPYC).", "HSE06 band edges of a bulk crystal in our DFT code, 2 runs (12 to 16 atoms): 9 s each on 16 vCPUs (AMD EPYC).", "r²SCAN+rVV10 relaxation of a slab in our DFT code, 5 runs (96 to 240 atoms): 209 to 1,306 s each on 16 vCPUs (AMD EPYC, Intel Xeon).", "r²SCAN+rVV10 single point of a slab in our DFT code, 5 runs (96 to 240 atoms): 101 to 428 s each on 16 vCPUs (Intel Xeon)."]}